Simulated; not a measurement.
{"series": "Thermal ALD on C54-TiSi₂(131) with Si2Cl6 and then H2", "what_changes": "the metal's precursor", "about": "These values are gathered from the members' own records, and the series may have further members that aren't given here. A pair of members is compared in the methods that have both. The methods disagree on it if two put it in opposite orders, each by more than any stated margin, and it's otherwise too close to tell if one is within that margin. Signs are counted likewise. A percentage is null where the mean size is within the margin. Agreement between methods doesn't show that they're right.", "quantities": [{"quantity": "the lowest temperature at which the precursor by itself goes on depositing its metal, or a carbide, nitride, oxide or phosphide of it, in K", "methods_and_checks": ["Our own mean-field simulations of thermal ALD on one face of the film, every 25 °C from 50 to 650 °C, with rate constants from plane-wave DFT: rev-vdW-DF2's structures and vibrations, and each functional's single points. Doses are 10 Pa of the precursor for 2 s and 100 Pa of each co-reactant for 10 s. optB88-vdW is close kin to rev-vdW-DF2, and RPBE has no dispersion, which can give a molecule a false barrier to landing. The model has only the film's own surface and buries free carbon only where a quantity says so, so it can miss the decomposition that ends a real window. It assumes that by-products never return, so that an uphill cycle can run, that a dose of Si or B limits itself, and that just one layer of a compound film can react in a cycle, and mixes freely. It also assumes that H and a co-reactant's own species don't crowd the precursor's, though in DFT's layers they do. Many windows rest on that, so a note gives rev-vdW-DF2's value with shared crowding where it differs. Each cycle has its own list of steps, whose choice can change a carbon-bearing precursor's growth hundreds of times, and decide whether there is any. A full layer can jam, since a step's products need their whole size in it, which can give a false lack of growth. Growth can be very sensitive to those sizes: making one residue 7% smaller cut one cycle's a hundredfold, and giving fragments that differ only in H their own sizes, in place of one, moved some onsets by over 200 K, in several functionals alike. Growth counts as the film's where it's near its composition, the precursor doesn't go on depositing with its residues, and no one foreign solid stays favoured, with over one atom a nm² of its foreign elements on the face, through all the doses (in unlimited growth, the precursor's) of the last cycle, or of most of the last ones where they swing. One usually is after some dose, so a real film may be impure. Growth doesn't count as self-limited where a longer dose of the precursor, or of a co-reactant with Al or Zn, was found to raise the deposit steeply, to several layers. All four functionals put every checked deposition from a halide, a carbonyl or RuO4 too far uphill, by about half of its enthalpy's mean size, so a lack of growth, or etching, may be false even where they agree. This model missed our pass mark against published processes (70% of each outcome right, and temperatures within 50 K, better than guessing their median and 75% in order). So did an earlier version, whose cases guided its changes. It ran at its own doses, on flat faces, and is fitted to no case, but wasn't built blind to any. Growth counted, self-limited or not, at any temperature that the paper tried, unless one foreign solid stayed favoured. The figures are rev-vdW-DF2's. Its new cases are too few for a pass. Of 6 processes that grew the metal, it grew it in 3, but all of those are just old cases with one more dose. In 6 that grew an oxide or a nitride, it grew no metal, but nothing else either. For 7 precursors, its temperatures of decomposition were a mean 219 K from the published ones (42% of the absolute temperature; +162 K with its sign), or 120 K (23%; +40 K) if their carbon can become graphite, against 85 K for guessing their median. Many of the published ones are only upper bounds, and one is disputed. On the old cases, which are no test of the changes, it grew the metal in 19 of the 24 that did (RPBE in 4, and rev-vdW-DF2 in 2 if every adsorbate crowds every other), and wrongly in 3 of the 11 that didn't. It was off by 78 K (16%; +58 K) in 18 lowest reported temperatures of growth, against 47 K for guessing, and by 267 K (50%; +255 K) in 8 of decomposition, or 126 K (24%; +37 K) with graphite, against 86 K. Temperatures outside 50 to 650 °C count as those ends, and without graphite 9 of the 15 precursors didn't decompose below 650 °C. Most of the processes that grew the metal burn the ligands of Ru, Rh or Ir, and none confirms the model's growth from a chloride, or of a silicide or an aluminide. The model also missed our pass mark on published processes for Co, Cu, Ni, Pt, W and four nitrides, with no silicide or aluminide among them. They were listed beforehand, but the model was then changed after runs on closely related cycles, and a few weren't calculated. In rev-vdW-DF2 it grew the metal in 13 of 15 that did (7 if every adsorbate crowds every other, and 4 in RPBE), though two of those were only a Cu precursor's own decomposition. The count stayed at 13 until more of nitrogen's steps were added, which made it 14, but that came after these results had been seen, so the gain is no test. It grew the metal in just 2 of 12 more that had been set aside as poorer tests. It grew a conducting nitride in 2 of 10 that did, and only from 450 °C. Of 28 that gave an oxide, another nitride or nothing, it wrongly grew the conductor in 11 (4 with that crowding), and nothing in 14. With O₂ or O₃ as the only co-reactant, all 12 processes of Co, Cu, Ni and W really gave oxides, but it gave the metal in 7. It was off by a mean 122 K (23% of the absolute temperature; +89 K with its sign) in 11 lowest reported temperatures of growth, most of all on the nitrides, against 79 K for guessing their median. In 11 temperatures of decomposition, many only bounds and none on Cu or Ni, it was off by 264 K (51%; +264 K), or 135 K (26%; +84 K) with graphite, against 66 K. Those figures count as 650 °C the 2 that didn't grow below that, and the 7 that didn't decompose (1 with graphite)."], "members": [{"member": "Ti(C6H6)2", "note": "No temperature can be given in rev-vdW-DF2, r²SCAN+rVV10, optB88-vdW and RPBE. The precursor's carbon has no sink in the model's main runs, so any that stays shuts the face, and limits the growth by assumption. A lack of deposition by the precursor alone, or a window's upper end, is therefore no sign that it's stable. In the other limit, if its carbon can also become graphite with no barrier, which may be too easy, the precursor alone first goes on depositing at 325 °C in rev-vdW-DF2. Only bare C atoms and chains become graphite, so any other fragments can jam the face, and delay that by over 100 K."}, {"member": "Ti(CH3)2Cp2", "note": "No temperature can be given in rev-vdW-DF2, r²SCAN+rVV10, optB88-vdW and RPBE. The precursor's carbon has no sink in the model's main runs, so any that stays shuts the face, and limits the growth by assumption. A lack of deposition by the precursor alone, or a window's upper end, is therefore no sign that it's stable. In the other limit, if its carbon can also become graphite with no barrier, which may be too easy, the precursor alone first goes on depositing at 375 °C in rev-vdW-DF2. Only bare C atoms and chains become graphite, so any other fragments can jam the face, and delay that by over 100 K."}, {"member": "Ti(CH3)Cl3", "note": "No temperature can be given in rev-vdW-DF2 and r²SCAN+rVV10. With shared crowding, 523 K. Its outcome depends on steps whose tops weren't found. Any metal from the precursor by itself grows at this compound face's rates, though it would soon cover the face, so such growth may be false. The precursor's carbon has no sink in the model's main runs, so any that stays shuts the face, and limits the growth by assumption. A lack of deposition by the precursor alone, or a window's upper end, is therefore no sign that it's stable. In the other limit, if its carbon can also become graphite with no barrier, which may be too easy, the precursor alone first goes on depositing at 275 °C in rev-vdW-DF2. Only bare C atoms and chains become graphite, so any other fragments can jam the face, and delay that by over 100 K. TiCl3 leaves as fast as its vapour pressure in the model allows at 200 to 225 °C in r²SCAN+rVV10; 225 to 250 °C in optB88-vdW. That rate is an upper bound, and the pressure can be several powers of ten off, so any etching, onset or end of growth there is unsure.", "optB88-vdW": 573.0, "RPBE": 598.0}, {"member": "Ti(CH3CH(CH3)O)4", "note": "No temperature can be given in rev-vdW-DF2 and r²SCAN+rVV10. With shared crowding, 823 K. Any metal from the precursor by itself grows at this compound face's rates, though it would soon cover the face, so such growth may be false. The precursor's carbon has no sink in the model's main runs, so any that stays shuts the face, and limits the growth by assumption. A lack of deposition by the precursor alone, or a window's upper end, is therefore no sign that it's stable. In the other limit, if its carbon can also become graphite with no barrier, which may be too easy, the precursor alone first goes on depositing at 300 °C in rev-vdW-DF2. Only bare C atoms and chains become graphite, so any other fragments can jam the face, and delay that by over 100 K. Near or below the simulated amounts of O*, DFT's layers rebuild the face or react, so their saturation is unsure, and a real face may go on reacting.", "optB88-vdW": 898.0, "RPBE": 573.0}, {"member": "Ti(N(CH3)2)2Cl2", "note": "No temperature can be given in RPBE. With shared crowding, 823 K. Any metal from the precursor by itself grows at this compound face's rates, though it would soon cover the face, so such growth may be false. The precursor's carbon has no sink in the model's main runs, so any that stays shuts the face, and limits the growth by assumption. A lack of deposition by the precursor alone, or a window's upper end, is therefore no sign that it's stable. In the other limit, if its carbon can also become graphite with no barrier, which may be too easy, the precursor alone first goes on depositing at 500 °C in rev-vdW-DF2. Only bare C atoms and chains become graphite, so any other fragments can jam the face, and delay that by over 100 K.", "rev-vdW-DF2": 773.0, "r²SCAN+rVV10": 848.0, "optB88-vdW": 823.0}, {"member": "Ti(N(CH3)2)3Cp", "note": "No temperature can be given in rev-vdW-DF2, r²SCAN+rVV10, optB88-vdW and RPBE. As the precursor lands, a ligand already lets go of much of its hold on the metal, so its binding includes that, and its first barriers aren't those of the whole molecule. Whether a search finds such a form is partly chance, and can make similar precursors' binding differ by over 2 eV. The precursor's carbon has no sink in the model's main runs, so any that stays shuts the face, and limits the growth by assumption. A lack of deposition by the precursor alone, or a window's upper end, is therefore no sign that it's stable. In the other limit, if its carbon can also become graphite with no barrier, which may be too easy, the precursor alone first goes on depositing at 400 °C in rev-vdW-DF2. Only bare C atoms and chains become graphite, so any other fragments can jam the face, and delay that by over 100 K. Near or below the simulated amounts of N*, DFT's layers rebuild the face or react, so their saturation is unsure, and a real face may go on reacting."}, {"member": "Ti(N(CH3)2)4", "note": "No temperature can be given in rev-vdW-DF2, r²SCAN+rVV10, optB88-vdW and RPBE. The precursor's carbon has no sink in the model's main runs, so any that stays shuts the face, and limits the growth by assumption. A lack of deposition by the precursor alone, or a window's upper end, is therefore no sign that it's stable. In the other limit, if its carbon can also become graphite with no barrier, which may be too easy, the precursor alone first goes on depositing at 375 °C in rev-vdW-DF2. Only bare C atoms and chains become graphite, so any other fragments can jam the face, and delay that by over 100 K. Near or below the simulated amounts of N*, DFT's layers rebuild the face or react, so their saturation is unsure, and a real face may go on reacting."}, {"member": "TiBr4", "note": "None up to 923 K in rev-vdW-DF2, r²SCAN+rVV10, optB88-vdW and RPBE. Its outcome depends on steps whose tops weren't found."}, {"member": "TiCl4", "note": "None up to 923 K in rev-vdW-DF2, r²SCAN+rVV10, optB88-vdW and RPBE. "}, {"member": "TiCpCl3", "note": "No temperature can be given in rev-vdW-DF2, r²SCAN+rVV10, optB88-vdW and RPBE. The precursor's carbon has no sink in the model's main runs, so any that stays shuts the face, and limits the growth by assumption. A lack of deposition by the precursor alone, or a window's upper end, is therefore no sign that it's stable. In the other limit, if its carbon can also become graphite with no barrier, which may be too easy, the precursor alone first goes on depositing at 425 °C in rev-vdW-DF2. Only bare C atoms and chains become graphite, so any other fragments can jam the face, and delay that by over 100 K."}, {"member": "TiF4", "note": "None up to 923 K in rev-vdW-DF2, r²SCAN+rVV10, optB88-vdW and RPBE. TiF3 leaves as fast as its vapour pressure in the model allows at 375 to 400 °C in r²SCAN+rVV10; 325 °C in optB88-vdW. That rate is an upper bound, and the pressure can be several powers of ten off, so any etching, onset or end of growth there is unsure."}, {"member": "TiI4", "note": "None up to 923 K in rev-vdW-DF2, r²SCAN+rVV10, optB88-vdW and RPBE."}], "agreement": {"margin": 25.0, "all methods but RPBE": {"on_each_member's_sign": {"agree": 1, "disagree": 0}, "on_each_pair's_order": {"agree": 0, "disagree": 0}}, "all methods": {"on_each_member's_sign": {"agree": 3, "disagree": 0}, "on_each_pair's_order": {"agree": 0, "disagree": 0, "too_close_to_tell": 1}}, "RPBE against optB88-vdW": {"on_each_member's_sign": {"agree": 2, "disagree": 0}, "on_each_pair's_order": {"agree": 0, "disagree": 0, "too_close_to_tell": 1}, "mean_difference": -150.0, "mean_absolute_difference_as_percent_of_the_mean_size": 23.8, "mean_absolute_difference_in_changes_between_members_as_percent_of_their_mean_size": 107.7}}}, {"quantity": "the lowest temperature at which one dose of the precursor by itself leaves a C atom a nm² in broken ligands, in K", "methods_and_checks": ["Our own mean-field simulations of thermal ALD on one face of the film, every 25 °C from 50 to 650 °C, with rate constants from plane-wave DFT: rev-vdW-DF2's structures and vibrations, and each functional's single points. Doses are 10 Pa of the precursor for 2 s and 100 Pa of each co-reactant for 10 s. optB88-vdW is close kin to rev-vdW-DF2, and RPBE has no dispersion, which can give a molecule a false barrier to landing. The model has only the film's own surface and buries free carbon only where a quantity says so, so it can miss the decomposition that ends a real window. It assumes that by-products never return, so that an uphill cycle can run, that a dose of Si or B limits itself, and that just one layer of a compound film can react in a cycle, and mixes freely. It also assumes that H and a co-reactant's own species don't crowd the precursor's, though in DFT's layers they do. Many windows rest on that, so a note gives rev-vdW-DF2's value with shared crowding where it differs. Each cycle has its own list of steps, whose choice can change a carbon-bearing precursor's growth hundreds of times, and decide whether there is any. A full layer can jam, since a step's products need their whole size in it, which can give a false lack of growth. Growth can be very sensitive to those sizes: making one residue 7% smaller cut one cycle's a hundredfold, and giving fragments that differ only in H their own sizes, in place of one, moved some onsets by over 200 K, in several functionals alike. Growth counts as the film's where it's near its composition, the precursor doesn't go on depositing with its residues, and no one foreign solid stays favoured, with over one atom a nm² of its foreign elements on the face, through all the doses (in unlimited growth, the precursor's) of the last cycle, or of most of the last ones where they swing. One usually is after some dose, so a real film may be impure. Growth doesn't count as self-limited where a longer dose of the precursor, or of a co-reactant with Al or Zn, was found to raise the deposit steeply, to several layers. All four functionals put every checked deposition from a halide, a carbonyl or RuO4 too far uphill, by about half of its enthalpy's mean size, so a lack of growth, or etching, may be false even where they agree. This model missed our pass mark against published processes (70% of each outcome right, and temperatures within 50 K, better than guessing their median and 75% in order). So did an earlier version, whose cases guided its changes. It ran at its own doses, on flat faces, and is fitted to no case, but wasn't built blind to any. Growth counted, self-limited or not, at any temperature that the paper tried, unless one foreign solid stayed favoured. The figures are rev-vdW-DF2's. Its new cases are too few for a pass. Of 6 processes that grew the metal, it grew it in 3, but all of those are just old cases with one more dose. In 6 that grew an oxide or a nitride, it grew no metal, but nothing else either. For 7 precursors, its temperatures of decomposition were a mean 219 K from the published ones (42% of the absolute temperature; +162 K with its sign), or 120 K (23%; +40 K) if their carbon can become graphite, against 85 K for guessing their median. Many of the published ones are only upper bounds, and one is disputed. On the old cases, which are no test of the changes, it grew the metal in 19 of the 24 that did (RPBE in 4, and rev-vdW-DF2 in 2 if every adsorbate crowds every other), and wrongly in 3 of the 11 that didn't. It was off by 78 K (16%; +58 K) in 18 lowest reported temperatures of growth, against 47 K for guessing, and by 267 K (50%; +255 K) in 8 of decomposition, or 126 K (24%; +37 K) with graphite, against 86 K. Temperatures outside 50 to 650 °C count as those ends, and without graphite 9 of the 15 precursors didn't decompose below 650 °C. Most of the processes that grew the metal burn the ligands of Ru, Rh or Ir, and none confirms the model's growth from a chloride, or of a silicide or an aluminide. The model also missed our pass mark on published processes for Co, Cu, Ni, Pt, W and four nitrides, with no silicide or aluminide among them. They were listed beforehand, but the model was then changed after runs on closely related cycles, and a few weren't calculated. In rev-vdW-DF2 it grew the metal in 13 of 15 that did (7 if every adsorbate crowds every other, and 4 in RPBE), though two of those were only a Cu precursor's own decomposition. The count stayed at 13 until more of nitrogen's steps were added, which made it 14, but that came after these results had been seen, so the gain is no test. It grew the metal in just 2 of 12 more that had been set aside as poorer tests. It grew a conducting nitride in 2 of 10 that did, and only from 450 °C. Of 28 that gave an oxide, another nitride or nothing, it wrongly grew the conductor in 11 (4 with that crowding), and nothing in 14. With O₂ or O₃ as the only co-reactant, all 12 processes of Co, Cu, Ni and W really gave oxides, but it gave the metal in 7. It was off by a mean 122 K (23% of the absolute temperature; +89 K with its sign) in 11 lowest reported temperatures of growth, most of all on the nitrides, against 79 K for guessing their median. In 11 temperatures of decomposition, many only bounds and none on Cu or Ni, it was off by 264 K (51%; +264 K), or 135 K (26%; +84 K) with graphite, against 66 K. Those figures count as 650 °C the 2 that didn't grow below that, and the 7 that didn't decompose (1 with graphite)."], "members": [{"member": "Ti(C6H6)2", "note": "None up to 923 K in RPBE. Perhaps lower in rev-vdW-DF2, r²SCAN+rVV10 and optB88-vdW. The precursor's carbon has no sink in the model's main runs, so any that stays shuts the face, and limits the growth by assumption. A lack of deposition by the precursor alone, or a window's upper end, is therefore no sign that it's stable. In the other limit, if its carbon can also become graphite with no barrier, which may be too easy, the precursor alone first goes on depositing at 325 °C in rev-vdW-DF2. Only bare C atoms and chains become graphite, so any other fragments can jam the face, and delay that by over 100 K.", "rev-vdW-DF2": 323.0, "r²SCAN+rVV10": 323.0, "optB88-vdW": 323.0}, {"member": "Ti(CH3)2Cp2", "note": "Perhaps lower in rev-vdW-DF2, r²SCAN+rVV10, optB88-vdW and RPBE. The precursor's carbon has no sink in the model's main runs, so any that stays shuts the face, and limits the growth by assumption. A lack of deposition by the precursor alone, or a window's upper end, is therefore no sign that it's stable. In the other limit, if its carbon can also become graphite with no barrier, which may be too easy, the precursor alone first goes on depositing at 375 °C in rev-vdW-DF2. Only bare C atoms and chains become graphite, so any other fragments can jam the face, and delay that by over 100 K.", "rev-vdW-DF2": 323.0, "r²SCAN+rVV10": 323.0, "optB88-vdW": 323.0, "RPBE": 323.0}, {"member": "Ti(CH3)Cl3", "note": "Perhaps lower in rev-vdW-DF2, r²SCAN+rVV10, optB88-vdW and RPBE. Its outcome depends on steps whose tops weren't found. Any metal from the precursor by itself grows at this compound face's rates, though it would soon cover the face, so such growth may be false. The precursor's carbon has no sink in the model's main runs, so any that stays shuts the face, and limits the growth by assumption. A lack of deposition by the precursor alone, or a window's upper end, is therefore no sign that it's stable. In the other limit, if its carbon can also become graphite with no barrier, which may be too easy, the precursor alone first goes on depositing at 275 °C in rev-vdW-DF2. Only bare C atoms and chains become graphite, so any other fragments can jam the face, and delay that by over 100 K. TiCl3 leaves as fast as its vapour pressure in the model allows at 200 to 225 °C in r²SCAN+rVV10; 225 to 250 °C in optB88-vdW. That rate is an upper bound, and the pressure can be several powers of ten off, so any etching, onset or end of growth there is unsure.", "rev-vdW-DF2": 323.0, "r²SCAN+rVV10": 323.0, "optB88-vdW": 323.0, "RPBE": 323.0}, {"member": "Ti(CH3CH(CH3)O)4", "note": "Perhaps lower in rev-vdW-DF2, r²SCAN+rVV10 and optB88-vdW. With shared crowding, 498 K. Any metal from the precursor by itself grows at this compound face's rates, though it would soon cover the face, so such growth may be false. The precursor's carbon has no sink in the model's main runs, so any that stays shuts the face, and limits the growth by assumption. A lack of deposition by the precursor alone, or a window's upper end, is therefore no sign that it's stable. In the other limit, if its carbon can also become graphite with no barrier, which may be too easy, the precursor alone first goes on depositing at 300 °C in rev-vdW-DF2. Only bare C atoms and chains become graphite, so any other fragments can jam the face, and delay that by over 100 K. Near or below the simulated amounts of O*, DFT's layers rebuild the face or react, so their saturation is unsure, and a real face may go on reacting.", "rev-vdW-DF2": 323.0, "r²SCAN+rVV10": 323.0, "optB88-vdW": 323.0, "RPBE": 648.0}, {"member": "Ti(N(CH3)2)2Cl2", "note": "Perhaps lower in rev-vdW-DF2, r²SCAN+rVV10, optB88-vdW and RPBE. Any metal from the precursor by itself grows at this compound face's rates, though it would soon cover the face, so such growth may be false. The precursor's carbon has no sink in the model's main runs, so any that stays shuts the face, and limits the growth by assumption. A lack of deposition by the precursor alone, or a window's upper end, is therefore no sign that it's stable. In the other limit, if its carbon can also become graphite with no barrier, which may be too easy, the precursor alone first goes on depositing at 500 °C in rev-vdW-DF2. Only bare C atoms and chains become graphite, so any other fragments can jam the face, and delay that by over 100 K.", "rev-vdW-DF2": 323.0, "r²SCAN+rVV10": 323.0, "optB88-vdW": 323.0, "RPBE": 323.0}, {"member": "Ti(N(CH3)2)3Cp", "note": "None up to 923 K in RPBE. Perhaps lower in rev-vdW-DF2, r²SCAN+rVV10 and optB88-vdW. As the precursor lands, a ligand already lets go of much of its hold on the metal, so its binding includes that, and its first barriers aren't those of the whole molecule. Whether a search finds such a form is partly chance, and can make similar precursors' binding differ by over 2 eV. The precursor's carbon has no sink in the model's main runs, so any that stays shuts the face, and limits the growth by assumption. A lack of deposition by the precursor alone, or a window's upper end, is therefore no sign that it's stable. In the other limit, if its carbon can also become graphite with no barrier, which may be too easy, the precursor alone first goes on depositing at 400 °C in rev-vdW-DF2. Only bare C atoms and chains become graphite, so any other fragments can jam the face, and delay that by over 100 K. Near or below the simulated amounts of N*, DFT's layers rebuild the face or react, so their saturation is unsure, and a real face may go on reacting.", "rev-vdW-DF2": 323.0, "r²SCAN+rVV10": 323.0, "optB88-vdW": 323.0}, {"member": "Ti(N(CH3)2)4", "note": "None up to 923 K in RPBE. Perhaps lower in rev-vdW-DF2, r²SCAN+rVV10 and optB88-vdW. The precursor's carbon has no sink in the model's main runs, so any that stays shuts the face, and limits the growth by assumption. A lack of deposition by the precursor alone, or a window's upper end, is therefore no sign that it's stable. In the other limit, if its carbon can also become graphite with no barrier, which may be too easy, the precursor alone first goes on depositing at 375 °C in rev-vdW-DF2. Only bare C atoms and chains become graphite, so any other fragments can jam the face, and delay that by over 100 K. Near or below the simulated amounts of N*, DFT's layers rebuild the face or react, so their saturation is unsure, and a real face may go on reacting.", "rev-vdW-DF2": 323.0, "r²SCAN+rVV10": 323.0, "optB88-vdW": 323.0}, {"member": "TiCpCl3", "note": "With shared crowding, 573 K. The precursor's carbon has no sink in the model's main runs, so any that stays shuts the face, and limits the growth by assumption. A lack of deposition by the precursor alone, or a window's upper end, is therefore no sign that it's stable. In the other limit, if its carbon can also become graphite with no barrier, which may be too easy, the precursor alone first goes on depositing at 425 °C in rev-vdW-DF2. Only bare C atoms and chains become graphite, so any other fragments can jam the face, and delay that by over 100 K.", "rev-vdW-DF2": 423.0, "r²SCAN+rVV10": 473.0, "optB88-vdW": 423.0, "RPBE": 573.0}], "agreement": {"margin": 25.0, "all methods but RPBE": {"on_each_member's_sign": {"agree": 8, "disagree": 0}, "on_each_pair's_order": {"agree": 7, "disagree": 0, "too_close_to_tell": 21}}, "all methods": {"on_each_member's_sign": {"agree": 8, "disagree": 0}, "on_each_pair's_order": {"agree": 6, "disagree": 1, "too_close_to_tell": 21}}, "r²SCAN+rVV10 against rev-vdW-DF2": {"on_each_member's_sign": {"agree": 8, "disagree": 0}, "on_each_pair's_order": {"agree": 7, "disagree": 0, "too_close_to_tell": 21}, "mean_difference": 6.25, "mean_absolute_difference_as_percent_of_the_mean_size": 1.9, "mean_absolute_difference_in_changes_between_members_as_percent_of_their_mean_size": null}, "optB88-vdW against rev-vdW-DF2": {"on_each_member's_sign": {"agree": 8, "disagree": 0}, "on_each_pair's_order": {"agree": 7, "disagree": 0, "too_close_to_tell": 21}, "mean_difference": 0.0, "mean_absolute_difference_as_percent_of_the_mean_size": 0.0, "mean_absolute_difference_in_changes_between_members_as_percent_of_their_mean_size": null}, "RPBE against rev-vdW-DF2": {"on_each_member's_sign": {"agree": 5, "disagree": 0}, "on_each_pair's_order": {"agree": 3, "disagree": 1, "too_close_to_tell": 6}, "mean_difference": 95.0, "mean_absolute_difference_as_percent_of_the_mean_size": 27.7, "mean_absolute_difference_in_changes_between_members_as_percent_of_their_mean_size": 400.0}}}, {"quantity": "the lowest temperature at which the precursor by itself goes on depositing if its carbon can also become graphite with no barrier, in K", "methods_and_checks": ["Our own mean-field simulations of thermal ALD on one face of the film, every 25 °C from 50 to 650 °C, with rate constants from plane-wave DFT: rev-vdW-DF2's structures and vibrations, and each functional's single points. Doses are 10 Pa of the precursor for 2 s and 100 Pa of each co-reactant for 10 s. optB88-vdW is close kin to rev-vdW-DF2, and RPBE has no dispersion, which can give a molecule a false barrier to landing. The model has only the film's own surface and buries free carbon only where a quantity says so, so it can miss the decomposition that ends a real window. It assumes that by-products never return, so that an uphill cycle can run, that a dose of Si or B limits itself, and that just one layer of a compound film can react in a cycle, and mixes freely. It also assumes that H and a co-reactant's own species don't crowd the precursor's, though in DFT's layers they do. Many windows rest on that, so a note gives rev-vdW-DF2's value with shared crowding where it differs. Each cycle has its own list of steps, whose choice can change a carbon-bearing precursor's growth hundreds of times, and decide whether there is any. A full layer can jam, since a step's products need their whole size in it, which can give a false lack of growth. Growth can be very sensitive to those sizes: making one residue 7% smaller cut one cycle's a hundredfold, and giving fragments that differ only in H their own sizes, in place of one, moved some onsets by over 200 K, in several functionals alike. Growth counts as the film's where it's near its composition, the precursor doesn't go on depositing with its residues, and no one foreign solid stays favoured, with over one atom a nm² of its foreign elements on the face, through all the doses (in unlimited growth, the precursor's) of the last cycle, or of most of the last ones where they swing. One usually is after some dose, so a real film may be impure. Growth doesn't count as self-limited where a longer dose of the precursor, or of a co-reactant with Al or Zn, was found to raise the deposit steeply, to several layers. All four functionals put every checked deposition from a halide, a carbonyl or RuO4 too far uphill, by about half of its enthalpy's mean size, so a lack of growth, or etching, may be false even where they agree. This model missed our pass mark against published processes (70% of each outcome right, and temperatures within 50 K, better than guessing their median and 75% in order). So did an earlier version, whose cases guided its changes. It ran at its own doses, on flat faces, and is fitted to no case, but wasn't built blind to any. Growth counted, self-limited or not, at any temperature that the paper tried, unless one foreign solid stayed favoured. The figures are rev-vdW-DF2's. Its new cases are too few for a pass. Of 6 processes that grew the metal, it grew it in 3, but all of those are just old cases with one more dose. In 6 that grew an oxide or a nitride, it grew no metal, but nothing else either. For 7 precursors, its temperatures of decomposition were a mean 219 K from the published ones (42% of the absolute temperature; +162 K with its sign), or 120 K (23%; +40 K) if their carbon can become graphite, against 85 K for guessing their median. Many of the published ones are only upper bounds, and one is disputed. On the old cases, which are no test of the changes, it grew the metal in 19 of the 24 that did (RPBE in 4, and rev-vdW-DF2 in 2 if every adsorbate crowds every other), and wrongly in 3 of the 11 that didn't. It was off by 78 K (16%; +58 K) in 18 lowest reported temperatures of growth, against 47 K for guessing, and by 267 K (50%; +255 K) in 8 of decomposition, or 126 K (24%; +37 K) with graphite, against 86 K. Temperatures outside 50 to 650 °C count as those ends, and without graphite 9 of the 15 precursors didn't decompose below 650 °C. Most of the processes that grew the metal burn the ligands of Ru, Rh or Ir, and none confirms the model's growth from a chloride, or of a silicide or an aluminide. The model also missed our pass mark on published processes for Co, Cu, Ni, Pt, W and four nitrides, with no silicide or aluminide among them. They were listed beforehand, but the model was then changed after runs on closely related cycles, and a few weren't calculated. In rev-vdW-DF2 it grew the metal in 13 of 15 that did (7 if every adsorbate crowds every other, and 4 in RPBE), though two of those were only a Cu precursor's own decomposition. The count stayed at 13 until more of nitrogen's steps were added, which made it 14, but that came after these results had been seen, so the gain is no test. It grew the metal in just 2 of 12 more that had been set aside as poorer tests. It grew a conducting nitride in 2 of 10 that did, and only from 450 °C. Of 28 that gave an oxide, another nitride or nothing, it wrongly grew the conductor in 11 (4 with that crowding), and nothing in 14. With O₂ or O₃ as the only co-reactant, all 12 processes of Co, Cu, Ni and W really gave oxides, but it gave the metal in 7. It was off by a mean 122 K (23% of the absolute temperature; +89 K with its sign) in 11 lowest reported temperatures of growth, most of all on the nitrides, against 79 K for guessing their median. In 11 temperatures of decomposition, many only bounds and none on Cu or Ni, it was off by 264 K (51%; +264 K), or 135 K (26%; +84 K) with graphite, against 66 K. Those figures count as 650 °C the 2 that didn't grow below that, and the 7 that didn't decompose (1 with graphite)."], "members": [{"member": "Ti(C6H6)2", "note": "No temperature can be given in RPBE. With shared crowding, 623 K. The precursor's carbon has no sink in the model's main runs, so any that stays shuts the face, and limits the growth by assumption. A lack of deposition by the precursor alone, or a window's upper end, is therefore no sign that it's stable. In the other limit, if its carbon can also become graphite with no barrier, which may be too easy, the precursor alone first goes on depositing at 325 °C in rev-vdW-DF2. Only bare C atoms and chains become graphite, so any other fragments can jam the face, and delay that by over 100 K.", "rev-vdW-DF2": 598.0, "r²SCAN+rVV10": 623.0, "optB88-vdW": 598.0}, {"member": "Ti(CH3)2Cp2", "note": "The precursor's carbon has no sink in the model's main runs, so any that stays shuts the face, and limits the growth by assumption. A lack of deposition by the precursor alone, or a window's upper end, is therefore no sign that it's stable. In the other limit, if its carbon can also become graphite with no barrier, which may be too easy, the precursor alone first goes on depositing at 375 °C in rev-vdW-DF2. Only bare C atoms and chains become graphite, so any other fragments can jam the face, and delay that by over 100 K.", "rev-vdW-DF2": 648.0, "r²SCAN+rVV10": 673.0, "optB88-vdW": 623.0, "RPBE": 773.0}, {"member": "Ti(CH3)Cl3", "note": "With shared crowding, 498 K. Its outcome depends on steps whose tops weren't found. Any metal from the precursor by itself grows at this compound face's rates, though it would soon cover the face, so such growth may be false. The precursor's carbon has no sink in the model's main runs, so any that stays shuts the face, and limits the growth by assumption. A lack of deposition by the precursor alone, or a window's upper end, is therefore no sign that it's stable. In the other limit, if its carbon can also become graphite with no barrier, which may be too easy, the precursor alone first goes on depositing at 275 °C in rev-vdW-DF2. Only bare C atoms and chains become graphite, so any other fragments can jam the face, and delay that by over 100 K. TiCl3 leaves as fast as its vapour pressure in the model allows at 200 to 225 °C in r²SCAN+rVV10; 225 to 250 °C in optB88-vdW. That rate is an upper bound, and the pressure can be several powers of ten off, so any etching, onset or end of growth there is unsure.", "rev-vdW-DF2": 548.0, "r²SCAN+rVV10": 548.0, "optB88-vdW": 548.0, "RPBE": 598.0}, {"member": "Ti(CH3CH(CH3)O)4", "note": "Any metal from the precursor by itself grows at this compound face's rates, though it would soon cover the face, so such growth may be false. The precursor's carbon has no sink in the model's main runs, so any that stays shuts the face, and limits the growth by assumption. A lack of deposition by the precursor alone, or a window's upper end, is therefore no sign that it's stable. In the other limit, if its carbon can also become graphite with no barrier, which may be too easy, the precursor alone first goes on depositing at 300 °C in rev-vdW-DF2. Only bare C atoms and chains become graphite, so any other fragments can jam the face, and delay that by over 100 K. Near or below the simulated amounts of O*, DFT's layers rebuild the face or react, so their saturation is unsure, and a real face may go on reacting.", "rev-vdW-DF2": 573.0, "r²SCAN+rVV10": 723.0, "optB88-vdW": 548.0, "RPBE": 523.0}, {"member": "Ti(N(CH3)2)2Cl2", "note": "No temperature can be given in RPBE. With shared crowding, 823 K. Any metal from the precursor by itself grows at this compound face's rates, though it would soon cover the face, so such growth may be false. The precursor's carbon has no sink in the model's main runs, so any that stays shuts the face, and limits the growth by assumption. A lack of deposition by the precursor alone, or a window's upper end, is therefore no sign that it's stable. In the other limit, if its carbon can also become graphite with no barrier, which may be too easy, the precursor alone first goes on depositing at 500 °C in rev-vdW-DF2. Only bare C atoms and chains become graphite, so any other fragments can jam the face, and delay that by over 100 K.", "rev-vdW-DF2": 773.0, "r²SCAN+rVV10": 773.0, "optB88-vdW": 823.0}, {"member": "Ti(N(CH3)2)3Cp", "note": "No temperature can be given in RPBE. As the precursor lands, a ligand already lets go of much of its hold on the metal, so its binding includes that, and its first barriers aren't those of the whole molecule. Whether a search finds such a form is partly chance, and can make similar precursors' binding differ by over 2 eV. The precursor's carbon has no sink in the model's main runs, so any that stays shuts the face, and limits the growth by assumption. A lack of deposition by the precursor alone, or a window's upper end, is therefore no sign that it's stable. In the other limit, if its carbon can also become graphite with no barrier, which may be too easy, the precursor alone first goes on depositing at 400 °C in rev-vdW-DF2. Only bare C atoms and chains become graphite, so any other fragments can jam the face, and delay that by over 100 K. Near or below the simulated amounts of N*, DFT's layers rebuild the face or react, so their saturation is unsure, and a real face may go on reacting.", "rev-vdW-DF2": 673.0, "r²SCAN+rVV10": 898.0, "optB88-vdW": 648.0}, {"member": "Ti(N(CH3)2)4", "note": "No temperature can be given in RPBE. With shared crowding, 623 K. The precursor's carbon has no sink in the model's main runs, so any that stays shuts the face, and limits the growth by assumption. A lack of deposition by the precursor alone, or a window's upper end, is therefore no sign that it's stable. In the other limit, if its carbon can also become graphite with no barrier, which may be too easy, the precursor alone first goes on depositing at 375 °C in rev-vdW-DF2. Only bare C atoms and chains become graphite, so any other fragments can jam the face, and delay that by over 100 K. Near or below the simulated amounts of N*, DFT's layers rebuild the face or react, so their saturation is unsure, and a real face may go on reacting.", "rev-vdW-DF2": 648.0, "r²SCAN+rVV10": 923.0, "optB88-vdW": 673.0}, {"member": "TiCpCl3", "note": "The precursor's carbon has no sink in the model's main runs, so any that stays shuts the face, and limits the growth by assumption. A lack of deposition by the precursor alone, or a window's upper end, is therefore no sign that it's stable. In the other limit, if its carbon can also become graphite with no barrier, which may be too easy, the precursor alone first goes on depositing at 425 °C in rev-vdW-DF2. Only bare C atoms and chains become graphite, so any other fragments can jam the face, and delay that by over 100 K.", "rev-vdW-DF2": 698.0, "r²SCAN+rVV10": 748.0, "optB88-vdW": 698.0, "RPBE": 748.0}], "agreement": {"margin": 25.0, "all methods but RPBE": {"on_each_member's_sign": {"agree": 8, "disagree": 0}, "on_each_pair's_order": {"agree": 15, "disagree": 6, "too_close_to_tell": 7}}, "all methods": {"on_each_member's_sign": {"agree": 8, "disagree": 0}, "on_each_pair's_order": {"agree": 14, "disagree": 7, "too_close_to_tell": 7}}, "r²SCAN+rVV10 against rev-vdW-DF2": {"on_each_member's_sign": {"agree": 8, "disagree": 0}, "on_each_pair's_order": {"agree": 16, "disagree": 4, "too_close_to_tell": 8}, "mean_difference": 93.8, "mean_absolute_difference_as_percent_of_the_mean_size": 14.5, "mean_absolute_difference_in_changes_between_members_as_percent_of_their_mean_size": 142.3}, "optB88-vdW against rev-vdW-DF2": {"on_each_member's_sign": {"agree": 8, "disagree": 0}, "on_each_pair's_order": {"agree": 20, "disagree": 0, "too_close_to_tell": 8}, "mean_difference": 0.0, "mean_absolute_difference_as_percent_of_the_mean_size": 2.9, "mean_absolute_difference_in_changes_between_members_as_percent_of_their_mean_size": 35.1}, "RPBE against rev-vdW-DF2": {"on_each_member's_sign": {"agree": 4, "disagree": 0}, "on_each_pair's_order": {"agree": 4, "disagree": 0, "too_close_to_tell": 2}, "mean_difference": 43.8, "mean_absolute_difference_as_percent_of_the_mean_size": 11.1, "mean_absolute_difference_in_changes_between_members_as_percent_of_their_mean_size": 100.0}}}, {"quantity": "the width of the film's window of self-limited growth up to 400 °C, in K (25 for each temperature in it)", "methods_and_checks": ["Our own mean-field simulations of thermal ALD on one face of the film, every 25 °C from 50 to 650 °C, with rate constants from plane-wave DFT: rev-vdW-DF2's structures and vibrations, and each functional's single points. Doses are 10 Pa of the precursor for 2 s and 100 Pa of each co-reactant for 10 s. optB88-vdW is close kin to rev-vdW-DF2, and RPBE has no dispersion, which can give a molecule a false barrier to landing. The model has only the film's own surface and buries free carbon only where a quantity says so, so it can miss the decomposition that ends a real window. It assumes that by-products never return, so that an uphill cycle can run, that a dose of Si or B limits itself, and that just one layer of a compound film can react in a cycle, and mixes freely. It also assumes that H and a co-reactant's own species don't crowd the precursor's, though in DFT's layers they do. Many windows rest on that, so a note gives rev-vdW-DF2's value with shared crowding where it differs. Each cycle has its own list of steps, whose choice can change a carbon-bearing precursor's growth hundreds of times, and decide whether there is any. A full layer can jam, since a step's products need their whole size in it, which can give a false lack of growth. Growth can be very sensitive to those sizes: making one residue 7% smaller cut one cycle's a hundredfold, and giving fragments that differ only in H their own sizes, in place of one, moved some onsets by over 200 K, in several functionals alike. Growth counts as the film's where it's near its composition, the precursor doesn't go on depositing with its residues, and no one foreign solid stays favoured, with over one atom a nm² of its foreign elements on the face, through all the doses (in unlimited growth, the precursor's) of the last cycle, or of most of the last ones where they swing. One usually is after some dose, so a real film may be impure. Growth doesn't count as self-limited where a longer dose of the precursor, or of a co-reactant with Al or Zn, was found to raise the deposit steeply, to several layers. All four functionals put every checked deposition from a halide, a carbonyl or RuO4 too far uphill, by about half of its enthalpy's mean size, so a lack of growth, or etching, may be false even where they agree. This model missed our pass mark against published processes (70% of each outcome right, and temperatures within 50 K, better than guessing their median and 75% in order). So did an earlier version, whose cases guided its changes. It ran at its own doses, on flat faces, and is fitted to no case, but wasn't built blind to any. Growth counted, self-limited or not, at any temperature that the paper tried, unless one foreign solid stayed favoured. The figures are rev-vdW-DF2's. Its new cases are too few for a pass. Of 6 processes that grew the metal, it grew it in 3, but all of those are just old cases with one more dose. In 6 that grew an oxide or a nitride, it grew no metal, but nothing else either. For 7 precursors, its temperatures of decomposition were a mean 219 K from the published ones (42% of the absolute temperature; +162 K with its sign), or 120 K (23%; +40 K) if their carbon can become graphite, against 85 K for guessing their median. Many of the published ones are only upper bounds, and one is disputed. On the old cases, which are no test of the changes, it grew the metal in 19 of the 24 that did (RPBE in 4, and rev-vdW-DF2 in 2 if every adsorbate crowds every other), and wrongly in 3 of the 11 that didn't. It was off by 78 K (16%; +58 K) in 18 lowest reported temperatures of growth, against 47 K for guessing, and by 267 K (50%; +255 K) in 8 of decomposition, or 126 K (24%; +37 K) with graphite, against 86 K. Temperatures outside 50 to 650 °C count as those ends, and without graphite 9 of the 15 precursors didn't decompose below 650 °C. Most of the processes that grew the metal burn the ligands of Ru, Rh or Ir, and none confirms the model's growth from a chloride, or of a silicide or an aluminide. The model also missed our pass mark on published processes for Co, Cu, Ni, Pt, W and four nitrides, with no silicide or aluminide among them. They were listed beforehand, but the model was then changed after runs on closely related cycles, and a few weren't calculated. In rev-vdW-DF2 it grew the metal in 13 of 15 that did (7 if every adsorbate crowds every other, and 4 in RPBE), though two of those were only a Cu precursor's own decomposition. The count stayed at 13 until more of nitrogen's steps were added, which made it 14, but that came after these results had been seen, so the gain is no test. It grew the metal in just 2 of 12 more that had been set aside as poorer tests. It grew a conducting nitride in 2 of 10 that did, and only from 450 °C. Of 28 that gave an oxide, another nitride or nothing, it wrongly grew the conductor in 11 (4 with that crowding), and nothing in 14. With O₂ or O₃ as the only co-reactant, all 12 processes of Co, Cu, Ni and W really gave oxides, but it gave the metal in 7. It was off by a mean 122 K (23% of the absolute temperature; +89 K with its sign) in 11 lowest reported temperatures of growth, most of all on the nitrides, against 79 K for guessing their median. In 11 temperatures of decomposition, many only bounds and none on Cu or Ni, it was off by 264 K (51%; +264 K), or 135 K (26%; +84 K) with graphite, against 66 K. Those figures count as 650 °C the 2 that didn't grow below that, and the 7 that didn't decompose (1 with graphite)."], "members": [{"member": "Ti(C6H6)2", "note": "The precursor's carbon has no sink in the model's main runs, so any that stays shuts the face, and limits the growth by assumption. A lack of deposition by the precursor alone, or a window's upper end, is therefore no sign that it's stable. In the other limit, if its carbon can also become graphite with no barrier, which may be too easy, the precursor alone first goes on depositing at 325 °C in rev-vdW-DF2. Only bare C atoms and chains become graphite, so any other fragments can jam the face, and delay that by over 100 K. ", "rev-vdW-DF2": 0.0, "r²SCAN+rVV10": 0.0, "optB88-vdW": 0.0, "RPBE": 0.0}, {"member": "Ti(CH3)2Cp2", "note": "The precursor's carbon has no sink in the model's main runs, so any that stays shuts the face, and limits the growth by assumption. A lack of deposition by the precursor alone, or a window's upper end, is therefore no sign that it's stable. In the other limit, if its carbon can also become graphite with no barrier, which may be too easy, the precursor alone first goes on depositing at 375 °C in rev-vdW-DF2. Only bare C atoms and chains become graphite, so any other fragments can jam the face, and delay that by over 100 K. At 375 °C in rev-vdW-DF2; 375 °C in optB88-vdW the cycles don't settle, but swing, and their mean is given. Such swings need the model's uniform layer, and may not be real.", "rev-vdW-DF2": 0.0, "r²SCAN+rVV10": 0.0, "optB88-vdW": 0.0, "RPBE": 0.0}, {"member": "Ti(CH3)Cl3", "note": "With shared crowding, 0 K. The precursor's own deposition leaves 0 K of rev-vdW-DF2's window if its carbon can also become graphite with no barrier. At 300 °C rev-vdW-DF2 favours solid C after Ti(CH3)Cl3, by 1.02 eV an atom; and C after Si2Cl6, by 0.77 eV an atom. The model keeps such atoms on top, for another dose to remove, so a real film may be less pure, or that solid. Its outcome depends on steps whose tops weren't found. Any metal from the precursor by itself grows at this compound face's rates, though it would soon cover the face, so such growth may be false. The precursor's carbon has no sink in the model's main runs, so any that stays shuts the face, and limits the growth by assumption. A lack of deposition by the precursor alone, or a window's upper end, is therefore no sign that it's stable. In the other limit, if its carbon can also become graphite with no barrier, which may be too easy, the precursor alone first goes on depositing at 275 °C in rev-vdW-DF2. Only bare C atoms and chains become graphite, so any other fragments can jam the face, and delay that by over 100 K. TiCl3 leaves as fast as its vapour pressure in the model allows at 175 to 225 °C in rev-vdW-DF2; 200 to 250 °C in r²SCAN+rVV10; 225 to 275 °C in optB88-vdW. That rate is an upper bound, and the pressure can be several powers of ten off, so any etching, onset or end of growth there is unsure. Growth counts as self-limited at 450 to 525 °C in optB88-vdW, though it's unlimited at a lower temperature. Only thresholds tell the two apart, so it may still rise in step with the dose. Growth counts as self-limited at 375 to 400 °C in optB88-vdW, but may not be saturated, since at up to 100 K less the deposit rises steeply with a longer dose. At 225 to 250 °C in rev-vdW-DF2; 250 °C in r²SCAN+rVV10; 250 °C in optB88-vdW the cycles don't settle, but swing, and their mean is given. Such swings need the model's uniform layer, and may not be real. In rev-vdW-DF2 at 250 and 400 °C a dose converts or removes nearly all of the main solid in the one layer within reach, so with a deeper reach it might go on.", "r²SCAN+rVV10": 0.0, "optB88-vdW": 0.0, "RPBE": 0.0}, {"member": "Ti(CH3CH(CH3)O)4", "note": "Any metal from the precursor by itself grows at this compound face's rates, though it would soon cover the face, so such growth may be false. The precursor's carbon has no sink in the model's main runs, so any that stays shuts the face, and limits the growth by assumption. A lack of deposition by the precursor alone, or a window's upper end, is therefore no sign that it's stable. In the other limit, if its carbon can also become graphite with no barrier, which may be too easy, the precursor alone first goes on depositing at 300 °C in rev-vdW-DF2. Only bare C atoms and chains become graphite, so any other fragments can jam the face, and delay that by over 100 K. Near or below the simulated amounts of O*, DFT's layers rebuild the face or react, so their saturation is unsure, and a real face may go on reacting.", "rev-vdW-DF2": 0.0, "r²SCAN+rVV10": 0.0, "optB88-vdW": 0.0, "RPBE": 0.0}, {"member": "Ti(N(CH3)2)2Cl2", "note": "Any metal from the precursor by itself grows at this compound face's rates, though it would soon cover the face, so such growth may be false. The precursor's carbon has no sink in the model's main runs, so any that stays shuts the face, and limits the growth by assumption. A lack of deposition by the precursor alone, or a window's upper end, is therefore no sign that it's stable. In the other limit, if its carbon can also become graphite with no barrier, which may be too easy, the precursor alone first goes on depositing at 500 °C in rev-vdW-DF2. Only bare C atoms and chains become graphite, so any other fragments can jam the face, and delay that by over 100 K. ", "rev-vdW-DF2": 0.0, "r²SCAN+rVV10": 0.0, "optB88-vdW": 0.0, "RPBE": 0.0}, {"member": "Ti(N(CH3)2)3Cp", "note": "As the precursor lands, a ligand already lets go of much of its hold on the metal, so its binding includes that, and its first barriers aren't those of the whole molecule. Whether a search finds such a form is partly chance, and can make similar precursors' binding differ by over 2 eV. The precursor's carbon has no sink in the model's main runs, so any that stays shuts the face, and limits the growth by assumption. A lack of deposition by the precursor alone, or a window's upper end, is therefore no sign that it's stable. In the other limit, if its carbon can also become graphite with no barrier, which may be too easy, the precursor alone first goes on depositing at 400 °C in rev-vdW-DF2. Only bare C atoms and chains become graphite, so any other fragments can jam the face, and delay that by over 100 K. Near or below the simulated amounts of N*, DFT's layers rebuild the face or react, so their saturation is unsure, and a real face may go on reacting.", "rev-vdW-DF2": 0.0, "r²SCAN+rVV10": 0.0, "optB88-vdW": 0.0, "RPBE": 0.0}, {"member": "Ti(N(CH3)2)4", "note": "The precursor's carbon has no sink in the model's main runs, so any that stays shuts the face, and limits the growth by assumption. A lack of deposition by the precursor alone, or a window's upper end, is therefore no sign that it's stable. In the other limit, if its carbon can also become graphite with no barrier, which may be too easy, the precursor alone first goes on depositing at 375 °C in rev-vdW-DF2. Only bare C atoms and chains become graphite, so any other fragments can jam the face, and delay that by over 100 K. Near or below the simulated amounts of N*, DFT's layers rebuild the face or react, so their saturation is unsure, and a real face may go on reacting.", "rev-vdW-DF2": 0.0, "r²SCAN+rVV10": 0.0, "optB88-vdW": 0.0, "RPBE": 0.0}, {"member": "TiBr4", "note": "Its outcome depends on steps whose tops weren't found. Up to 400 °C the film is etched as TiBr3 in only some functionals (325 to 400 °C in RPBE), so that may be their error.", "rev-vdW-DF2": 0.0, "r²SCAN+rVV10": 0.0, "optB88-vdW": 0.0, "RPBE": 0.0}, {"member": "TiCl4", "note": "TiCl3 leaves as fast as its vapour pressure in the model allows at 200 to 225 °C in r²SCAN+rVV10; 225 °C in optB88-vdW. That rate is an upper bound, and the pressure can be several powers of ten off, so any etching, onset or end of growth there is unsure.", "rev-vdW-DF2": 0.0, "r²SCAN+rVV10": 0.0, "optB88-vdW": 0.0, "RPBE": 0.0}, {"member": "TiCpCl3", "note": "The precursor's carbon has no sink in the model's main runs, so any that stays shuts the face, and limits the growth by assumption. A lack of deposition by the precursor alone, or a window's upper end, is therefore no sign that it's stable. In the other limit, if its carbon can also become graphite with no barrier, which may be too easy, the precursor alone first goes on depositing at 425 °C in rev-vdW-DF2. Only bare C atoms and chains become graphite, so any other fragments can jam the face, and delay that by over 100 K. At 375 °C in optB88-vdW the cycles don't settle, but swing, and their mean is given. Such swings need the model's uniform layer, and may not be real.", "rev-vdW-DF2": 0.0, "r²SCAN+rVV10": 0.0, "optB88-vdW": 0.0, "RPBE": 0.0}, {"member": "TiF4", "note": "TiF3 leaves as fast as its vapour pressure in the model allows at 275 °C in rev-vdW-DF2; 375 to 400 °C in r²SCAN+rVV10; 325 °C in optB88-vdW. That rate is an upper bound, and the pressure can be several powers of ten off, so any etching, onset or end of growth there is unsure.", "rev-vdW-DF2": 0.0, "r²SCAN+rVV10": 0.0, "optB88-vdW": 0.0, "RPBE": 0.0}, {"member": "TiI4", "note": "Up to 400 °C the film is etched as TiI3 (which is assumed to be as volatile as TiBr3) in only some functionals (400 °C in r²SCAN+rVV10; 325 to 400 °C in RPBE), so that may be their error.", "rev-vdW-DF2": 0.0, "r²SCAN+rVV10": 0.0, "optB88-vdW": 0.0, "RPBE": 0.0}]}]}